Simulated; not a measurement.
{"series": "Reactions of SiH4 in the gas: abstraction at Si–H", "what_changes": "the other molecule", "about": "These values are gathered from the members' own records, and the series may have further members that aren't given here. A pair of members is compared in the methods that have both. The methods disagree on it if two put it in opposite orders, each by more than any stated margin, and it's otherwise too close to tell if one is within that margin. Signs are counted likewise. A percentage is null where the mean size is within the margin. Agreement between methods doesn't show that they're right.", "quantities": [{"quantity": "the reaction's enthalpy at 298 K, in kJ/mol", "methods_and_checks": ["Single points in def2-TZVPD in PySCF, on ωB97X-D3(BJ) structures (or in a few cases ωB97X-V's) that the learned potential OrbMol-v2 proposed, with harmonic thermal terms. Each is one reaction of free molecules in the gas, which was listed by rule, and the pair may react faster in another way. Against measurements on small molecules, ωB97M-V missed three of our five marks. Its reaction enthalpies are off by 7 kJ/mol on average (8%) in 27 cases with no transition metal, which passed, and by 20 (24%) in 14 with one, which missed. Its 16 rates of abstraction are off threefold on average, which passed. Its 12 other rates are off twentyfold, and their changes between like cases by 106%, which missed. The worst are its only two of transition metals: Ti(NMe2)4 with NH3 is ten million times too slow, for no known reason, and Fe(CO)4 with H2, which changes spin, 20,000 times too fast. Its 20 activation energies are off by 7 kJ/mol (42%), which missed. In that order CCSD(T), which lacks that Ti case, is off by 6%, 16%, elevenfold, eightfold and 21%. Four more cases have no calculated rate. Nearly all the rates are of silanes and germanes, and none is of Mo, W, Ru, Rh or Ir, nor of an exchange between centres, a silylation, an addition to an oxo or a transfer of O."], "members": [{"member": "SiH4 + Br → SiH3 + HBr", "ωB97M-V": 28.9, "PW6B95-D3(BJ)": 19.2, "PBE0-D3(BJ)": 8.6, "r²SCAN-D4": 2.1}, {"member": "SiH4 + Cl → SiH3 + HCl", "ωB97M-V": -44.2, "PW6B95-D3(BJ)": -47.9, "PBE0-D3(BJ)": -56.7, "r²SCAN-D4": -61.0}, {"member": "SiH4 + H → SiH3 + H2", "ωB97M-V": -44.1, "PW6B95-D3(BJ)": -50.2, "PBE0-D3(BJ)": -49.0, "r²SCAN-D4": -61.6}, {"member": "SiH4 + O → SiH3 + OH (O as a triplet)", "note": "Its own record has doubts.", "ωB97M-V": -42.7, "PW6B95-D3(BJ)": -45.2, "PBE0-D3(BJ)": -56.6, "r²SCAN-D4": -67.8}, {"member": "SiH4 + OH → SiH3 + H2O", "ωB97M-V": -102.6, "PW6B95-D3(BJ)": -105.6, "PBE0-D3(BJ)": -111.9, "r²SCAN-D4": -111.2}], "agreement": {"margin": 4.0, "all methods": {"on_each_member's_sign": {"agree": 4, "disagree": 0, "too_close_to_tell": 1}, "on_each_pair's_order": {"agree": 7, "disagree": 1, "too_close_to_tell": 2}}, "PW6B95-D3(BJ) against ωB97M-V": {"on_each_member's_sign": {"agree": 5, "disagree": 0}, "on_each_pair's_order": {"agree": 7, "disagree": 0, "too_close_to_tell": 3}, "mean_difference": -5.0, "mean_absolute_difference_as_percent_of_the_mean_size": 9.5, "mean_absolute_difference_in_changes_between_members_as_percent_of_their_mean_size": 6.6}, "PBE0-D3(BJ) against ωB97M-V": {"on_each_member's_sign": {"agree": 5, "disagree": 0}, "on_each_pair's_order": {"agree": 7, "disagree": 0, "too_close_to_tell": 3}, "mean_difference": -12.2, "mean_absolute_difference_as_percent_of_the_mean_size": 23.2, "mean_absolute_difference_in_changes_between_members_as_percent_of_their_mean_size": 13.4}, "r²SCAN-D4 against ωB97M-V": {"on_each_member's_sign": {"agree": 4, "disagree": 0, "too_close_to_tell": 1}, "on_each_pair's_order": {"agree": 7, "disagree": 0, "too_close_to_tell": 3}, "mean_difference": -19.0, "mean_absolute_difference_as_percent_of_the_mean_size": 36.1, "mean_absolute_difference_in_changes_between_members_as_percent_of_their_mean_size": 16.9}}}, {"quantity": "the enthalpy of the fastest path's highest saddle over the free reactants at 298 K, in kJ/mol", "methods_and_checks": ["Single points in def2-TZVPD in PySCF, on ωB97X-D3(BJ) structures (or in a few cases ωB97X-V's) that the learned potential OrbMol-v2 proposed, with harmonic thermal terms. Each is one reaction of free molecules in the gas, which was listed by rule, and the pair may react faster in another way. Against measurements on small molecules, ωB97M-V missed three of our five marks. Its reaction enthalpies are off by 7 kJ/mol on average (8%) in 27 cases with no transition metal, which passed, and by 20 (24%) in 14 with one, which missed. Its 16 rates of abstraction are off threefold on average, which passed. Its 12 other rates are off twentyfold, and their changes between like cases by 106%, which missed. The worst are its only two of transition metals: Ti(NMe2)4 with NH3 is ten million times too slow, for no known reason, and Fe(CO)4 with H2, which changes spin, 20,000 times too fast. Its 20 activation energies are off by 7 kJ/mol (42%), which missed. In that order CCSD(T), which lacks that Ti case, is off by 6%, 16%, elevenfold, eightfold and 21%. Four more cases have no calculated rate. Nearly all the rates are of silanes and germanes, and none is of Mo, W, Ru, Rh or Ir, nor of an exchange between centres, a silylation, an addition to an oxo or a transfer of O."], "members": [{"member": "SiH4 + H → SiH3 + H2", "ωB97M-V": 14.1, "PW6B95-D3(BJ)": 5.2, "PBE0-D3(BJ)": 0.3, "r²SCAN-D4": -11.5}, {"member": "SiH4 + O → SiH3 + OH (O as a triplet)", "note": "Its own record has doubts.", "ωB97M-V": 1.7, "PW6B95-D3(BJ)": -7.9, "PBE0-D3(BJ)": -13.8, "r²SCAN-D4": -26.4}], "agreement": {"margin": 4.0, "all methods": {"on_each_member's_sign": {"agree": 0, "disagree": 1, "too_close_to_tell": 1}, "on_each_pair's_order": {"agree": 1, "disagree": 0}}, "PW6B95-D3(BJ) against ωB97M-V": {"on_each_member's_sign": {"agree": 1, "disagree": 0, "too_close_to_tell": 1}, "on_each_pair's_order": {"agree": 1, "disagree": 0}, "mean_difference": -9.25, "mean_absolute_difference_as_percent_of_the_mean_size": 117.1, "mean_absolute_difference_in_changes_between_members_as_percent_of_their_mean_size": 5.6}, "PBE0-D3(BJ) against ωB97M-V": {"on_each_member's_sign": {"agree": 0, "disagree": 0, "too_close_to_tell": 2}, "on_each_pair's_order": {"agree": 1, "disagree": 0}, "mean_difference": -14.6, "mean_absolute_difference_as_percent_of_the_mean_size": 185.4, "mean_absolute_difference_in_changes_between_members_as_percent_of_their_mean_size": 13.7}, "r²SCAN-D4 against ωB97M-V": {"on_each_member's_sign": {"agree": 0, "disagree": 1, "too_close_to_tell": 1}, "on_each_pair's_order": {"agree": 1, "disagree": 0}, "mean_difference": -26.9, "mean_absolute_difference_as_percent_of_the_mean_size": 339.9, "mean_absolute_difference_in_changes_between_members_as_percent_of_their_mean_size": 20.2}}}]}